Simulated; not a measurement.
{"formula": "Tl2EuP2S7", "space_group": "P-1", "property": "magnetic ground state among collinear orders", "method": {"name": "r²SCAN+rVV10", "program": "dft", "known_error": "On compounds whose moments are Eu's in our tests, it told rightly whether a magnet has a net moment or is an antiferromagnet in 40 of 65, gave a net moment to 25 of the 51 antiferromagnets, and gave moments to all 6 that have no magnetic order. Its competing phases and elements may have used any of our builds. Put on one zero, their energies agreed within 0.13 meV per atom in nine of ten, but about one magnetic run in fifty ended in another state."}, "notes": ["The moments are spins alone, and a site's is that within a sphere whose radius is about 0.4 of its atom's shortest bond.", "A label such as S4 counts that element's sites, in the structure's order.", "The values with spin–orbit coupling rest on a further run, with no atom moved and the spins started along c. All the others leave it out.", "The polarisation is averaged over about 0.1 eV.", "r²SCAN can make the volume of a compound of divalent Eu 5% too small."], "caution": "Some of these results are doubtful; see the notes after them.", "structure": {"cell": {"a": 6.673, "b": 9.33, "c": 10.435, "alpha": 72.13, "beta": 74.7, "gamma": 89.71}, "sites": [["Tl", "2i", 0.0335, 0.2596, 0.4737], ["Tl", "2i", 0.3147, 0.6782, 0.8757], ["Eu", "2i", 0.3937, 0.1586, 0.8024], ["P", "2i", 0.1584, 0.0661, 0.1693], ["P", "2i", 0.4436, 0.5305, 0.5966], ["S", "2i", 0.1433, 0.9752, 0.7112], ["S", "2i", 0.1562, 0.4232, 0.694], ["S", "2i", 0.2077, 0.276, 0.0276], ["S", "2i", 0.24, 0.9066, 0.0703], ["S", "2i", 0.3398, 0.0512, 0.3015], ["S", "2i", 0.3586, 0.5528, 0.2856], ["S", "2i", 0.4561, 0.7573, 0.526]], "relaxed_in": "r²SCAN+rVV10", "starting_structure": "a guess, made by putting other elements into another crystal's structure, and relaxing or resizing it with learned potentials"}, "values": {"magnetic_order": "ferromagnetic", "kind_of_order_is_decided_in_this_method": false, "net_moment_μB_per_formula_unit": 6.0, "magnetisation_T": 0.24, "site_moments_μB": {"Eu": 6.42, "S4": -0.04, "S3": -0.05, "S7": -0.03, "S6": -0.04, "S5": -0.06, "S1": -0.04}, "spin_polarisation_at_fermi_level_percent": 85, "with_spin_orbit": {"sizes_of_spin_moments_μB": {"Eu": 6.38}, "net_spin_moment_μB_per_formula_unit": 5.98}, "without_it_on_the_same_k_points": {"sizes_of_spin_moments_μB": {"Eu": 6.42}, "net_spin_moment_μB_per_formula_unit": 6.01}, "list_of_orders_from_another_structure_or_filling": [{"order": "spins opposed in half of the Eu–Eu pairs at 5.26 Å, all at 6.61 Å, none at 7.37 Å and none at 7.72 Å", "energy_meV_per_magnetic_atom": -3.0}, {"order": "spins opposed in half of the Eu–Eu pairs at 5.26 Å, all at 6.61 Å, none at 7.37 Å and all at 7.72 Å", "energy_meV_per_magnetic_atom": -2.3}, {"order": "spins opposed in half of the Eu–Eu pairs at 5.26 Å, all at 6.61 Å, all at 7.37 Å and none at 7.72 Å", "energy_meV_per_magnetic_atom": -1.3}, {"order": "spins opposed in half of the Eu–Eu pairs at 5.26 Å, all at 6.61 Å, all at 7.37 Å and all at 7.72 Å", "energy_meV_per_magnetic_atom": -1.1}, {"order": "parallel spins", "energy_meV_per_magnetic_atom": 0}]}, "ground_state": {"method": "r²SCAN+rVV10", "program": "dft", "energy_above_hull_meV_per_atom": 1}, "notes_on_the_results": {"notes": ["By their coarse meshes of k-points, the list's energies can be several meV off.", "The runs in the list of orders had another structure, spin state or filling of the orbitals than the ground state, so their energies don't measure the coupling of its spins.", "The crystal's relaxation began in space group C2/m with 24 atoms in the primitive cell, and didn't keep that symmetry.", "The magnetic order is undecided, since an order that lay near or below parallel spins in rougher runs has no final run on this structure. The values are for the lowest that has one.", "This is the lowest state found from 17 collinear starts. The list's distances and energies, per Eu, are from rougher runs with fewer k-points, on the structure to which parallel spins first relaxed. With the two compared states relaxed and with the full k-points, the best other state lies 9.7 meV per Eu higher. The list leaves out further states, from +2.3 up.", "Parallel spins gain 54 meV per Eu by a distortion that changes the crystal's symmetry, to which an opposed order led.", "Another order, which lay 2.3 meV per Eu below parallel spins in the rougher runs, has no final run on this state's structure. So their lead may be smaller.", "The ground state's Fermi level lies about 0.2 eV below a gap of about 2.3 eV, with 2 holes between them for every 24 atoms. The minority spin has a gap of 2.60 eV, with the Fermi level within 0.05 eV of its lower edge. r²SCAN puts europium's filled 4f states too high, which often closes a gap, and then makes its magnetic order and spin polarisation unreliable. In that functional the crystal's electrons nearly fill whole bands, so the real one may well be a semiconductor.", "r²SCAN+rVV10 can choose the wrong magnetic order in a metal."]}}